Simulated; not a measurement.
{"reaction": "Ga(CH3)3 + (CH3)3CNH2 → Ga((CH3)3CNH)(CH3)2 + CH4", "what": "Protolysis in the gas: the (CH3)3CNH of (CH3)3CNH2 takes the place of CH3 on Ga, and that leaves with its H.", "about": "One reaction of two uncharged molecules in the gas. The first is a precursor for atomic layer or chemical vapour deposition, a fragment of one or the product of its earlier exchanges, and the other a co-reactant, etchant, by-product or radical that it may meet. Such reactions run where doses overlap, and are only analogues of those on a surface. The reaction was listed by rule, so the same pair may react faster in another way, and its molecules may never have been made. Each is taken as a monomer, though some, such as BH3 and many of Al's, dimerise. Formulas show which atoms are joined, and no multiple bonds.", "method": {"program": "PySCF 2.15.1, in Gaussian basis sets with density fitting. Elements beyond Kr have scalar-relativistic core potentials, and lighter ones no relativity.", "search": "The learned potential OrbMol-v2 searched each molecule's shapes, conformers and spins. It sought the path from random guesses with the bonds half made, and by drawing the free molecules together, and followed each saddle down on both sides. Isomers of one complex are taken to interconvert freely.", "structures": "The lowest few forms of each molecule and the lowest path's saddles were relaxed in ωB97X-D3(BJ), in def2-TZVP with def2-SVP on C and H. So were that path's intermediates, and the reactants' complex and the deepest one where the potential binds them by over 34 kJ/mol, in one whole spin. That functional also gave the harmonic vibrations (by finite differences), the dipoles, the Mayer bond orders and the Hirshfeld charges, whose free atoms are spherical, spin-restricted Hartree–Fock ones.", "energies": "Single points on those structures in def2-TZVPD, with no counterpoise correction. ωB97M-V is the main method, and each molecule has the spin that is lowest in it. Open shells are unrestricted, and so is a singlet saddle, pair's complex or molecule with a partly filled d shell, where ωB97X-D3(BJ) finds that lower. Those states were tested for stability only in that functional, from which the others start. The d⁰ molecules of Cr, Ru and Os were tested too, unless a doubt says otherwise, but are taken as open shells only where all four functionals prefer that by 8 kJ/mol or more, since exact exchange favours it. Other singlet molecules are restricted and untested. r²SCAN has no exact exchange, and usually puts barriers too low. Spin–orbit coupling is left out, but for the levels of free O, OH and halogen atoms, which are from separate first-order PBE0 runs in our DFT code.", "CCSD(T)": "On restricted Hartree–Fock orbitals with a frozen core, in def2-TZVPP, plus MP2's change on going to def2-QZVPP. It isn't extrapolated to a complete basis. Transition metals' outer s and p shells, and the d shells of Ga to Br and In to I, are correlated in these valence bases with no counterpoise correction, which overbinds their saddles and complexes (by up to 26 kJ/mol, or 39%, in a few tests in MP2).", "thermal_terms": "Ideal gases at 1 bar, of rigid rotors with unscaled harmonic vibrations, each in one conformer. The entropy of modes under about 100 cm⁻¹ is damped by Grimme's formula. All the methods share these terms.", "rates": "Transition-state theory from the free reactants over each saddle, with Eckart's tunnelling. That is in series with their meeting, as hard spheres 5 Å across, and with the products' parting, by detailed balance with such a meeting (or for a single product, with its falling apart at kT/h). They're forward rates, in the limit of high pressure, with any complex in a steady state. An error of 10 kJ/mol changes one eightfold at 300 °C. The shared entropies' error can be tenfold too, and isn't in the spread."}, "known_errors": ["Against measurements on small molecules, ωB97M-V missed three of our five marks. Its reaction enthalpies are off by 7 kJ/mol on average (8%) in 27 cases with no transition metal, which passed, and by 20 (24%) in 14 with one, which missed. Its 16 rates of abstraction are off threefold on average, which passed. Its 12 other rates are off twentyfold, and their changes between like cases by 106%, which missed. The worst are its only two of transition metals: Ti(NMe2)4 with NH3 is ten million times too slow, for no known reason, and Fe(CO)4 with H2, which changes spin, 20,000 times too fast. Its 20 activation energies are off by 7 kJ/mol (42%), which missed. In that order CCSD(T), which lacks that Ti case, is off by 6%, 16%, elevenfold, eightfold and 21%. Four more cases have no calculated rate. Nearly all the rates are of silanes and germanes, and none is of Mo, W, Ru, Rh or Ir, nor of an exchange between centres, a silylation, an addition to an oxo or a transfer of O.", "In 47 random cases with a rate, most of them small, a separate search from other random starts gave one over ten times higher in 1 (2%), by 300,000 times, and over ten times lower in 2.", "DFT refines only the potential's lowest saddle for a stage, unless that fails. "], "molecules": {"Ga(CH3)3": {"spin": "singlet", "reacting_bonds": ["Ga–C 1.97 Å, order 1.03"], "charges_e": ["Ga +0.52"], "dipole_D": 0.0, "symmetry_number": 6}, "(CH3)3CNH2": {"spin": "singlet", "reacting_bonds": ["H–N 1.02 Å, order 0.99"], "dipole_D": 1.29, "symmetry_number": 1}, "Ga((CH3)3CNH)(CH3)2": {"spin": "singlet", "reacting_bonds": ["Ga–N 1.83 Å, order 1.18"], "charges_e": ["Ga +0.50"], "dipole_D": 0.28, "symmetry_number": 1}, "CH4": {"spin": "singlet", "reacting_bonds": ["H–C 1.10 Å, order 1.00"], "dipole_D": 0.0, "symmetry_number": 12}}, "reaction_enthalpy_at_298_K_kJ_mol": {"ωB97M-V": -64.6, "PW6B95-D3(BJ)": -67.8, "PBE0-D3(BJ)": -62.4, "r²SCAN-D4": -69.3, "CCSD(T)": -71.6, "range": "9.2 kJ/mol, 14% of their mean size", "signs": "agree"}, "of_which_zero_point_kJ_mol": -0.4, "reaction_entropy_at_298_K_J_mol_K": -39.4, "ωB97M-V_reaction_free_energy_at_1_bar_kJ_mol": {"100 °C": -49.8, "200 °C": -45.8, "300 °C": -41.7, "400 °C": -37.5}, "paths": [{"whole_spin": "singlet", "tries": 176, "path": "The lowest found. A lower one may exist.", "stages": [{"saddle_between": "the reactants' complex and the products' complex, by descents on the potential, whose saddle is like this one", "imaginary_mode_cm-1": "1586i", "enthalpy_over_the_free_reactants_at_298_K_kJ_mol": {"ωB97M-V": 61.0, "PW6B95-D3(BJ)": 61.8, "PBE0-D3(BJ)": 49.3, "r²SCAN-D4": 41.7, "range": "20.1 kJ/mol, 38% of their mean size", "signs": "agree"}, "of_which_zero_point_kJ_mol": -5.2, "entropy_at_298_K_J_mol_K": -180.3, "parting": ["Ga–C 2.26 Å, order 0.52", "H–N 1.34 Å, order 0.36"], "forming": ["Ga–N 2.00 Å, order 0.63", "H–C 1.42 Å, order 0.48"], "other_bonds_between_the_two": ["Ga–H 1.87 Å, order 0.15"], "charge_on_the_first_reactants_atoms_e": -0.02, "structure_Å": "Ga 0.00 0.00 0.00; C 0.48 -2.15 0.53; H 1.29 -2.47 1.20; H 0.20 -2.98 -0.13; H -0.40 -1.99 1.20; C -1.74 -0.01 -0.92; H -1.98 -1.01 -1.32; H -2.54 0.27 -0.22; H -1.77 0.71 -1.75; C 0.45 1.07 1.59; H 1.43 0.77 2.01; H 0.50 2.14 1.34; H -0.30 0.95 2.39; C 1.45 1.05 -3.13; H 2.13 1.81 -2.73; H 0.42 1.34 -2.88; H 1.55 1.05 -4.23; C 1.79 -0.33 -2.54; C 3.22 -0.73 -2.91; H 3.47 -1.71 -2.48; H 3.36 -0.78 -4.00; H 3.94 0.01 -2.52; C 0.81 -1.38 -3.09; H 1.04 -2.38 -2.68; H 0.89 -1.44 -4.19; H -0.23 -1.13 -2.84; N 1.66 -0.30 -1.08; H 2.45 0.19 -0.66; H 1.25 -1.35 -0.35"}], "lowest_complexes_found": [{"what": "the reactants' complex", "enthalpy_over_the_free_reactants_at_298_K_kJ_mol": {"ωB97M-V": -81.2, "PW6B95-D3(BJ)": -76.1, "PBE0-D3(BJ)": -80.8, "r²SCAN-D4": -83.5, "range": "7.4 kJ/mol, 9% of their mean size", "signs": "agree"}, "entropy_at_298_K_J_mol_K": -174.8, "parting": ["Ga–C 2.00 Å, order 1.00", "H–N 1.02 Å, order 0.96"], "forming": ["Ga–N 2.18 Å, order 0.37", "H–C 2.88 Å, order 0.00"], "charge_on_the_first_reactants_atoms_e": -0.29}]}], "rates": {"°C": [100, 200, 300, 400], "log10_rate_constant_cm3_per_molecule_and_s": {"ωB97M-V": [-23.5, -21.9, -20.7, -19.8], "PW6B95-D3(BJ)": [-23.6, -22.0, -20.8, -19.9], "PBE0-D3(BJ)": [-21.9, -20.6, -19.6, -18.9], "r²SCAN-D4": [-20.9, -19.8, -19.0, -18.3], "range": [2.7, 2.2, 1.8, 1.6]}, "ωB97M-V_log10_chance_per_collision": [-14.0, -12.5, -11.3, -10.5], "ωB97M-V_limited_at_300_°C_by": "a saddle", "ωB97M-V_tunnelling_factor_at_the_highest_saddle": [7.4, 3.1, 2.1, 1.7]}, "run_times": ["search over shapes, conformers and spins, with the learned potential OrbMol-v2, 4 runs (5 to 24 atoms): 9 to 107 s each on 4 vCPUs (AMD EPYC, Intel Xeon).", "ωB97X-D3(BJ) relaxations and vibrations, and single points in four functionals, in PySCF, 3 runs (5 to 16 atoms): 15 to 341 s each on 4 vCPUs (AMD EPYC, Intel Xeon).", "ωB97X-D3(BJ) relaxations and vibrations, and single points in four functionals, in PySCF (24 atoms): 1,985 s on 8 vCPUs (Intel Xeon).", "search for a reaction's path, with the learned potential OrbMol-v2, 2 runs (29 atoms): 1,723 to 1,750 s each on 16 vCPUs (AMD EPYC).", "ωB97X-D3(BJ) saddle search and vibrations, and single points in four functionals, in PySCF (29 atoms): 2,522 s on 8 vCPUs (AMD EPYC).", "ωB97X-D3(BJ) relaxation of a complex, its vibrations, and single points in four functionals, in PySCF (29 atoms): 2,562 s on 8 vCPUs (AMD EPYC).", "CCSD(T) in a triple-zeta basis, and MP2 in that and a quadruple-zeta one, in PySCF (13 atoms): 567 s on 8 vCPUs (Intel Xeon).", "CCSD(T) in a triple-zeta basis, and MP2 in that and a quadruple-zeta one, in PySCF (16 atoms): 439 s on 16 vCPUs (AMD EPYC).", "CCSD(T) in a triple-zeta basis, and MP2 in that and a quadruple-zeta one, in PySCF (24 atoms): 5,642 s on 32 vCPUs (AMD EPYC).", "CCSD(T) in a triple-zeta basis, and MP2 in that and a quadruple-zeta one, in PySCF (5 atoms): 7 s on 4 vCPUs (AMD EPYC)."]}